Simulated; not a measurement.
{"formula": "Ca5TaN5", "space_group": "Pbcm", "property": "orbital make-up of the electronic states", "method": {"name": "r²SCAN, with Löwdin's projections of the states", "program": "our DFT code", "known_error": "In our tests on 61 crystals, our DFT code and VASP agreed within 0.05 eV on a centre and 1 point on a share nine times in ten, but another choice of orbitals often changes a share by 10 to 60% of itself, and typically moves a centre by 0.1 eV, or by 0.3 for an early metal's d and 0.7 for a metal's p."}, "notes": ["Our DFT code projects the states on free atoms' orbitals, made orthogonal by Löwdin's method, and our own script averages over energy, so counts and shares are approximate.", "A shell's centre is the mean energy of the middle 80% of its filled states, over all its element's atoms, and its marks are the means around their 10% and 90% points. Its count includes its share of the bonds, so a formally empty shell has one too.", "What a shell has below the lowest energy that is counted, as in the 2s bands of N, O and F, is left out, so its count can be short.", "Energies are from the valence-band top, and states are counted down to −12 eV. A shell may have gaps between its marks, so its centre is a mean and needn't be a level. Weight in a distant band can pull a mark far out, and the centre too.", "The shares of the highest filled and the lowest empty state are means over any states that are degenerate with them. Those within 0.3 eV can differ, since a flatter band nearby can outweigh that state.", "The empty d shell of Ca is projected on for the shares, and not for the counts.", "The d shell of Ca is wide enough to take in part of the neighbours' states, so its weight in the filled states can be too high.", "These states are calculated without spin–orbit coupling, which would split Ta 5d.", "The remaining notes are on the crystal's structure and ground state.", "The gap in r²SCAN is typically 20 to 30% too narrow, by our tests."], "caution": "Some of these results are doubtful; see the notes after them.", "values": {"filled_shells": {"Ta 5d": {"electrons_per_atom": 3.0, "centre_eV": -2.62, "lower_mark_eV": -3.1, "upper_mark_eV": -1.8}, "N 2p": {"electrons_per_atom": 4.6, "centre_eV": -1.41, "lower_mark_eV": -2.9, "upper_mark_eV": -0.3}}, "shares_within_0.3_eV_of_the_valence_band_top_percent": {"N 2p": 82, "Ca 3d": 13, "the rest": 4}, "shares_within_0.3_eV_of_the_conduction_band_bottom_percent": {"Ca 3d": 24, "N 2p": 8, "Ta 5d": 1, "the rest": 67}, "shares_of_the_highest_filled_state_percent": {"N 2p": 87, "Ca 3d": 9, "the rest": 3}, "shares_of_the_lowest_empty_state_percent": {"Ca 3d": 22, "N 2p": 5, "the rest": 73}}, "structure": {"cell": {"a": 6.134, "b": 16.931, "c": 6.88}, "sites": [["Ca", "4c", 0.0287, 0.25, 0], ["Ca", "4d", 0.177, 0.0806, 0.25], ["Ca", "4d", 0.4966, 0.2351, 0.25], ["Ca", "8e", 0.3099, 0.5798, 0.0059], ["Ta", "4d", 0.2601, 0.4066, 0.25], ["N", "4d", 0.0403, 0.9431, 0.25], ["N", "4d", 0.1517, 0.676, 0.25], ["N", "4d", 0.4635, 0.4935, 0.25], ["N", "8e", 0.3423, 0.1569, 0.5221]], "relaxed_in": "r²SCAN", "starting_structure": "a guess, made by putting other elements into another crystal's structure, and relaxing or resizing it with learned potentials"}, "ground_state": {"method": "r²SCAN", "program": "our DFT code", "energy_above_hull_meV_per_atom": 0, "magnetic_order": "none"}, "notes_on_the_results": {"notes": ["The rest of the states lies in shells that aren't named, such as most elements' outer s, or in no orbital, as between the atoms. At the conduction-band bottom it is so large that the named shells are a poor description. Most metals' empty p shells aren't projected on, so their neighbours' counts and shares take in part of that weight."]}, "run_times": {"this_property": ["Our DFT code, r²SCAN single point with density of states, 2 runs (44 atoms, 48 k-points, 288-point k-mesh for the density of states): 1.7 to 2.0 min each on 16 vCPUs (AMD EPYC).", "Of these, the runs added for the analysis of the shells (methods run: r²SCAN) used 32 vCPU-minutes.", "Of these, the runs added for the analysis of the band edges (methods run: r²SCAN) used 27 vCPU-minutes.", "A calculation may also rest on runs that weren't added for it."]}}